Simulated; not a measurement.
{"formula": "Ag3PS3", "space_group": "P2_1/c", "property": "band gap", "method": {"name": "HSE06, without phonons or spin–orbit coupling, but for the values that name the coupling", "program": "dft", "known_error": "In our tests on 80 compounds of Cu or Ag, HSE06 missed the measured gap by 0.35 eV on average, and was usually too narrow."}, "notes": ["Coordinates of k are in the reciprocal axes of the conventional cell."], "caution": "The crystal's structure or ground state is in some doubt; see the notes after the results.", "structure": {"cell": {"a": 6.429, "b": 16.624, "c": 6.178, "beta": 116.25}, "sites": [["Ag", "4e", 0.0755, 0.2464, 0.2943], ["Ag", "4e", 0.158, 0.0965, 0.6142], ["Ag", "4e", 0.3475, 0.6895, 0.1157], ["P", "4e", 0.2113, 0.5754, 0.5701], ["S", "4e", 0.1131, 0.1374, 0.0475], ["S", "4e", 0.235, 0.5609, 0.2397], ["S", "4e", 0.4566, 0.6672, 0.7606]], "relaxed_in": "r²SCAN", "starting_structure": "a guess, made by putting other elements into another crystal's structure, and relaxing or resizing it with learned potentials"}, "values": {"band_gap_eV": 2.26, "gap_type": "indirect", "valence_top_at": "zone-boundary point k = (0.5, 0, −0.5)", "conduction_bottom_at": "Γ", "least_direct_gap_eV": 2.33, "least_direct_gap_at": "Γ", "band_gap_with_spin_orbit_eV": 2.25}, "ground_state": {"method": "r²SCAN", "program": "dft", "energy_above_hull_meV_per_atom": 59, "band_gap_eV": 1.66, "magnetic_order": "none"}, "notes_on_the_results": {"notes": ["The gap with spin–orbit coupling is HSE06's, less the 0.01 eV that the coupling takes from the gap in r²SCAN on this structure.", "The remaining notes are on the crystal's structure and ground state.", "Another structure of this formula, one built by analogy with a form of Ag₃AsS₃, in space group C2/c, lies 28 meV per atom below the crystal."]}, "run_times": {"this_property": ["HSE06 single point with band energies (28 atoms, 20 k-points, bands at 8 k-points): 68 s on 32 vCPUs (Intel Xeon).", "r²SCAN+SOC single point with band energies (28 atoms, 20 k-points, with a search for the band edges over many further k-points): 53 s on 16 vCPUs (Intel Xeon).", "Together these used 50 vCPU-minutes.", "Of these, the runs added for a study of the band edges with spin–orbit coupling (methods run: r²SCAN+SOC) used 14 vCPU-minutes.", "A calculation may also rest on runs that weren't added for it."]}}